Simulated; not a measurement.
{"material": "R-3 Zn₂SiO₄(21-31) on P6₃/mmc Na₃As(0001)", "family": "junctions of semiconductors and insulators", "design": {"substrate": "Na3As", "film": "Zn2SiO4", "fit": 1}, "method": "One abrupt interface between two stoichiometric slabs in vacuum, at 0 K, with the film strained to the substrate. Indices are on the axes of each space group's standard setting. Each crystal was relaxed beforehand in r²SCAN+rVV10 in VASP. The learned potential PET-MAD ranked its faces and endings, and with D3 chose the arrangement, and but for magnetic metals and some other magnets set the film's thinning and inner displacements and each slab's far face, which DFT holds as they are. r²SCAN+rVV10 in our DFT code (PAW, 480 eV, dipole correction) relaxed up to 6 Å on each side of the interface, and the same atoms of each slab alone, for up to three pairs of endings. The values are those of the pair with the highest work of separation less the cost of its two cuts, which is the potential's less what the bare slabs gain in DFT. Band edges are those of the unstrained bulk crystals in HSE06, plus any spin–orbit shift from r²SCAN in VASP, lined up by the atoms' potentials in each slab's middle, and followed to the interface along any field there.", "check_against_measurements": {"summary": "The valence offsets were compared with published measurements on 103 pairs, whatever face was measured, and the conduction offsets on 40, many of them derived from measured gaps. They were 0.91 and 0.93 eV off (root mean square). Half of the valence offsets were within 0.38 eV, but 19 missed by over 1 eV, and the worst by 3.9 eV. Sorted afterwards, those with a face that is said to be made neutral by a partly filled plane, or with a warning of a field, did no better than predicting no change, and those with a gap of over 6 eV were about 1.2 eV off. The work and the dipole are unchecked. About a fifth of the library was added after this comparison: most of its magnets, ordered alloys and semimetals, every crystal of over 24 atoms, and those with Pr, Nd or a noble gas.", "properties": {"valence offset": {"bar": "missed, with a mean error in a change of 0.92 eV, against a bar of 0.35 and 1.76 for predicting no change", "least_change_taken_as_resolved": "0.95 eV"}, "conduction offset": {"bar": "missed, with a mean error in a change of 0.70 eV, against a bar of 0.35 and 1.42 for predicting no change", "least_change_taken_as_resolved": "0.95 eV"}}}, "warnings": ["Only those faces of Zn₂SiO₄ that have small cells were tried, so it may have one of lower energy.", "Nothing tests how far the two crystals would react in time, or whether this interface could be grown. Other faces, endings or oxygen contents can give very different values."], "caution": "Some of these results are doubtful; see the notes after them.", "substrate": {"formula": "Na3As", "space_group": "P6_3/mmc", "lattice_lengths_A": [5.011, 5.011, 8.929], "face": "(0001)", "cells_in_the_ending": 1, "outer_planes_before_relaxing": "Na, NaAs at 1.5 Å", "on_the_relaxed_bare_face": "each element's outermost atom lies at a depth of 0.0 Å for Na and 1.5 Å for As", "hse06_gap_eV": 0.72, "r2scan_rvv10_gap_without_spin_orbit_coupling_eV": 0.69, "spin_orbit_coupling_included": true, "bare_ionisation_energy_eV": 2.87, "bare_electron_affinity_eV": 2.15}, "film": {"formula": "Zn2SiO4", "space_group": "R-3", "lattice_lengths_A": [13.916, 13.916, 9.281], "face": "(21-31)", "cells_in_the_ending": 1, "outer_planes_before_relaxing": "Zn₂, Zn₂O₄ at 0.5 Å, ZnO₃ at 0.9 Å, ZnO at 1.1 Å (the cut goes through a plane of Zn₃, and leaves it partly filled, with Zn₂)", "on_the_relaxed_bare_face": "each element's outermost atom lies at a depth of 0.0 Å for O, 0.3 Å for Zn and 1.0 Å for Si", "note": "The lattice lengths are the unstrained crystal's, and the bare levels the strained film's.", "hse06_gap_eV": 4.85, "r2scan_rvv10_gap_without_spin_orbit_coupling_eV": 3.43, "spin_orbit_coupling_included": true, "bare_ionisation_energy_eV": 8.33, "bare_electron_affinity_eV": 3.48}, "fit": "1 cell of Zn₂SiO₄(21-31) on 6 of Na₃As(0001), with [1-10-1] along [1-100], in 130.5 Å² and 330 atoms; the film is strained by +3.9% and −1.0% in the plane and −1.7% along its normal", "values": {"valence_offset_eV": -3.2, "conduction_offset_eV": 0.93, "work_of_separation_J_per_m2": 1.63, "shortest_distance_across_A": 2.15, "interface_dipole_eV": 2.26, "alignment": "straddling (type I), with the lower conduction edge in Na₃As and the higher valence edge in Na₃As"}, "standard_errors": {}, "definitions": {"valence_offset_eV": "The film's valence edge less the substrate's.", "conduction_offset_eV": "The film's conduction edge less the substrate's.", "work_of_separation_J_per_m2": "The energy to part the interface into two relaxed slabs, with the film still strained.", "shortest_distance_across_A": "The shortest distance between an atom of the substrate and one of the film.", "interface_dipole_eV": "How far joining raises the film's levels against the substrate's, from where a common vacuum level puts them."}, "search": ["the learned potential PET-MAD, with D3's dispersion, relaxed 32 placings, and has a work of separation of 1.73 J/m² for this one", "Na₃As ends, before relaxing and in one cell of its face, in Na, NaAs at 1.5 Å", "Zn₂SiO₄ ends, before relaxing and in one cell of its face, in Zn₂, Zn₂O₄ at 0.5 Å, ZnO₃ at 0.9 Å, ZnO at 1.1 Å (the cut goes through a plane of Zn₃, and leaves it partly filled, with Zn₂)"], "other_endings": [], "bonding": "shortest distance across 2.15 Å (O–Na, the film's atom first); contacts within 1.17 times their covalent radii and 0.7 Å of both atoms' shortest: O–Na 15.3 per nm² at 2.15–2.64 Å, Zn–As 4.6 per nm² at 2.32–2.53 Å, Zn–Na 6.9 per nm² at 2.62–2.92 Å, Si–Na 0.8 per nm² at 3.00 Å", "structure": {"cell_A": [[0.0, 8.679, 0.0], [-15.032, 0.0, 0.0], [0.0, 0.0, 53.76]], "symbols": "Na Na As Na Na Na As Na Na Na As Na Na Na As Na Na Na As Na Na Na As Na Na Na As Na Na Na As Na Na Na As Na Na Na As Na Na Na As Na Na Na As Na Na Na As Na Na Na As Na Na Na As Na Na Na As Na Na Na As Na Na Na As Na Na Na As Na Na Na As Na Na Na As Na Na Na As Na Na Na As Na Na Na As Na Na Na As Na Na Na As Na Na Na As Na Na Na As Na Na Na As Na Na Na As Na Zn Zn O O O Zn O Zn O O O Zn O Zn Si Si O O O O Si Si O O O O Si Si Zn O Zn O O O Zn O Zn O O O Zn Zn Zn Zn O O O Zn O Zn O O O Zn O Zn Si Si O O O O Si Si O O O O Si Si Zn O Zn O O O Zn O Zn O O O Zn Zn Zn Zn O O O Zn O Zn O O O Zn O Zn Si Si O O O O Si Si O O O O Si Si Zn O Zn O O O Zn O Zn O O O Zn Zn Zn Zn O O O Zn O Zn O O O Zn O Zn Si Si O O O O Si Si O O O O Si Si Zn O Zn O O O Zn O Zn O O O Zn Zn Zn Zn O O O Zn O Zn O O O Zn O Zn Si Si O O O O Si Si O O O O Si Si Zn O Zn O O O Zn O Zn O O O Zn Zn", "substrate_atoms": 120, "positions_from_the_learned_potential_A": [[-10.02, 2.89, 6.57], [-10.02, 8.68, 8.08], [-7.52, 1.44, 8.0], [-10.03, 2.89, 9.57], [-7.53, 1.44, 10.98], [-10.02, -0.0, 12.5], [-10.02, 2.89, 12.5], [-7.52, 1.45, 14.01], [-10.02, 2.89, 15.46], [-10.02, -0.0, 16.97], [-7.52, 1.45, 16.97], [-10.02, 2.89, 18.48], [-7.52, 1.45, 19.92], [-10.02, -0.0, 21.43], [-10.02, 2.89, 21.43], [-7.47, 1.41, 23.05], [-10.16, 3.02, 24.35], [-9.86, 8.45, 26.07], [-7.21, 1.16, 26.08], [-9.68, 2.42, 27.67], [-12.52, 7.23, 6.57], [-12.53, 4.34, 8.08], [-10.02, 5.78, 8.0], [-12.53, 7.23, 9.57], [-10.03, 5.78, 10.98], [-12.53, 4.34, 12.5], [-12.53, 7.23, 12.5], [-10.02, 5.79, 14.01], [-12.53, 7.23, 15.46], [-12.53, 4.34, 16.97], [-10.02, 5.79, 16.97], [-12.53, 7.23, 18.48], [-10.02, 5.79, 19.92], [-12.53, 4.34, 21.43], [-12.53, 7.23, 21.43], [-10.04, 5.79, 22.78], [-12.54, 7.09, 24.42], [-12.67, 4.45, 26.44], [-10.26, 5.62, 25.51], [-12.36, 7.14, 27.69], [-5.01, 2.89, 6.57], [-5.01, 8.68, 8.08], [-2.5, 1.44, 8.0], [-5.02, 2.89, 9.57], [-2.52, 1.44, 10.98], [-5.01, -0.0, 12.5], [-5.01, 2.89, 12.5], [-2.51, 1.45, 14.01], [-5.01, 2.89, 15.46], [-5.01, -0.0, 16.97], [-2.51, 1.45, 16.97], [-5.01, 2.89, 18.48], [-2.51, 1.45, 19.92], [-5.01, -0.0, 21.43], [-5.01, 2.89, 21.43], [-2.43, 1.45, 22.84], [-4.91, 2.76, 24.45], [-4.71, 8.51, 26.38], [-2.23, 1.43, 25.61], [-5.05, 2.66, 27.51], [-7.51, 7.23, 6.57], [-7.51, 4.34, 8.08], [-5.01, 5.78, 8.0], [-7.52, 7.23, 9.57], [-5.02, 5.78, 10.98], [-7.52, 4.34, 12.5], [-7.52, 7.23, 12.5], [-5.01, 5.79, 14.01], [-7.52, 7.23, 15.46], [-7.52, 4.34, 16.97], [-5.01, 5.79, 16.97], [-7.52, 7.23, 18.48], [-5.01, 5.79, 19.92], [-7.52, 4.34, 21.43], [-7.52, 7.23, 21.43], [-4.98, 5.75, 22.83], [-7.52, 7.12, 24.36], [-7.74, 4.08, 26.1], [-5.36, 5.61, 25.56], [-7.57, 6.98, 27.34], [-15.03, 2.89, 6.57], [-15.03, 8.68, 8.08], [-12.53, 1.44, 8.0], [-0.01, 2.89, 9.57], [-12.54, 1.44, 10.98], [0.0, 0.0, 12.5], [-0.0, 2.89, 12.5], [-12.53, 1.45, 14.01], [-0.0, 2.89, 15.46], [0.0, 0.0, 16.97], [-12.53, 1.45, 16.97], [-0.0, 2.89, 18.48], [-12.53, 1.45, 19.92], [0.0, 0.0, 21.43], [-0.0, 2.89, 21.43], [-12.54, 1.42, 22.92], [-0.08, 3.06, 24.47], [-14.74, 0.15, 26.1], [-12.17, 1.64, 25.79], [-0.02, 3.35, 27.72], [-2.5, 7.23, 6.57], [-2.5, 4.34, 8.08], [-15.03, 5.78, 8.0], [-2.51, 7.23, 9.57], [-0.01, 5.78, 10.98], [-2.51, 4.34, 12.5], [-2.51, 7.23, 12.5], [-0.0, 5.79, 14.01], [-2.51, 7.23, 15.46], [-2.51, 4.34, 16.97], [-0.0, 5.79, 16.97], [-2.51, 7.23, 18.48], [-0.0, 5.79, 19.92], [-2.51, 4.34, 21.43], [-2.51, 7.23, 21.43], [-0.06, 5.84, 22.95], [-2.45, 7.32, 24.43], [-2.74, 4.45, 26.25], [-0.24, 5.92, 25.87], [-2.29, 7.6, 27.66], [-0.99, 4.11, 46.64], [-9.07, 2.08, 46.86], [-10.98, 2.92, 47.12], [-7.5, 1.04, 46.94], [-2.67, 4.07, 47.19], [-11.27, 4.71, 46.72], [-3.26, 6.65, 46.87], [-3.95, 8.3, 46.48], [-12.9, 1.04, 46.72], [-12.54, 6.04, 46.75], [-7.96, 3.84, 46.44], [-6.11, 3.4, 46.18], [-2.89, 1.13, 46.41], [-14.32, 0.17, 45.99], [-3.32, 5.2, 46.23], [-11.71, 1.86, 46.04], [-14.43, 4.41, 45.87], [-10.35, 1.06, 45.64], [-4.85, 4.78, 45.81], [-5.73, 7.95, 45.75], [-6.75, 0.56, 45.6], [-13.64, 5.85, 45.62], [-14.77, 7.05, 45.58], [-0.54, 1.47, 45.17], [-10.0, 5.05, 45.27], [-5.79, 1.84, 45.18], [-8.52, 4.44, 45.02], [-2.17, 1.19, 44.99], [-5.74, 6.23, 44.81], [-2.28, 5.24, 44.86], [-14.28, 2.88, 44.59], [-12.37, 2.62, 44.7], [-7.8, 0.19, 44.4], [-7.57, 5.64, 44.42], [-1.3, 6.86, 44.35], [-2.44, 8.41, 44.25], [-9.28, 1.39, 44.06], [-2.83, 2.31, 43.98], [-12.96, 5.77, 44.13], [-8.51, 3.2, 43.94], [-11.08, 5.52, 43.74], [-4.73, 2.22, 43.6], [-8.24, 7.22, 43.49], [-2.06, 3.98, 43.37], [-4.71, 6.25, 43.13], [-0.15, 3.63, 43.03], [-10.13, 7.06, 43.03], [-3.78, 7.95, 42.91], [-10.66, 0.99, 42.77], [-11.86, 2.49, 42.79], [-5.53, 3.76, 42.68], [-5.18, 0.59, 42.61], [-0.51, 6.97, 42.5], [-13.67, 6.39, 42.43], [-10.9, 4.13, 42.4], [-7.4, 3.33, 42.34], [-10.82, 8.2, 42.1], [-4.67, 5.02, 42.05], [-7.19, 7.59, 41.88], [-3.14, 4.53, 41.83], [-12.41, 7.84, 41.84], [-13.42, 2.22, 41.61], [-14.49, 3.46, 41.55], [-6.39, 0.3, 41.56], [-7.46, 1.54, 41.51], [-8.47, 4.6, 41.28], [-2.71, 7.91, 41.29], [-13.69, 4.85, 41.23], [-1.18, 7.42, 41.06], [-10.06, 4.24, 41.02], [-13.46, 0.43, 40.76], [-10.0, 8.36, 40.69], [-7.23, 6.05, 40.68], [-5.37, 5.45, 40.63], [-0.65, 3.15, 40.48], [-0.3, 8.64, 40.4], [-8.99, 1.31, 40.3], [-10.24, 2.8, 40.26], [-2.07, 4.46, 40.18], [-10.74, 5.4, 40.09], [-5.67, 0.12, 40.1], [-1.15, 6.17, 40.01], [-3.78, 8.46, 39.76], [-12.63, 5.24, 39.64], [-1.0, 1.52, 39.46], [-9.85, 6.97, 39.33], [-12.48, 0.59, 39.08], [-7.97, 6.63, 38.99], [-2.89, 1.36, 39.01], [-11.56, 2.3, 38.91], [-3.4, 3.96, 38.83], [-4.65, 5.45, 38.79], [-13.34, 6.79, 38.69], [-12.99, 3.61, 38.62], [-8.27, 1.31, 38.46], [-6.41, 0.71, 38.41], [-3.64, 7.08, 38.4], [-0.17, 6.33, 38.33], [-3.58, 2.51, 38.08], [-12.46, 8.02, 38.03], [-14.98, 1.91, 37.86], [-10.92, 7.53, 37.81], [-5.16, 2.15, 37.82], [-6.18, 5.21, 37.59], [-7.25, 6.46, 37.53], [-14.17, 3.3, 37.54], [-0.21, 4.54, 37.49], [-1.23, 7.6, 37.26], [-10.5, 2.23, 37.27], [-6.44, 7.84, 37.21], [-8.96, 1.74, 37.04], [-2.81, 7.24, 37.0], [-6.22, 3.42, 36.74], [-2.76, 2.68, 36.67], [-15.02, 0.37, 36.66], [-13.15, 8.45, 36.61], [-8.44, 6.15, 36.46], [-8.08, 2.96, 36.38], [-1.75, 4.3, 36.28], [-2.99, 5.8, 36.24], [-9.86, 7.45, 36.16], [-3.5, 8.4, 36.07], [-13.45, 3.12, 36.08], [-8.94, 0.49, 35.99], [-11.57, 2.78, 35.74], [-5.39, 8.24, 35.62], [-8.79, 4.51, 35.44], [-2.61, 1.29, 35.31], [-5.24, 3.59, 35.06], [-0.72, 0.95, 34.98], [-10.68, 4.36, 34.99], [-4.32, 5.3, 34.89], [-11.19, 6.95, 34.81], [-12.43, 8.45, 34.77], [-6.1, 1.11, 34.67], [-5.74, 6.6, 34.6], [-1.02, 4.31, 34.44], [-14.19, 3.7, 34.39], [-11.42, 1.4, 34.38], [-7.96, 0.65, 34.31], [-11.36, 5.51, 34.06], [-5.22, 2.34, 34.01], [-7.74, 4.91, 33.84], [-3.68, 1.85, 33.79], [-12.95, 5.15, 33.8], [-13.97, 8.21, 33.57], [-0.01, 0.77, 33.51], [-6.93, 6.3, 33.52], [-8.0, 7.54, 33.47], [-9.02, 1.92, 33.24], [-3.26, 5.22, 33.25], [-14.23, 2.16, 33.19], [-1.72, 4.74, 33.04], [-10.59, 1.54, 32.99], [-14.04, 6.4, 32.73], [-10.57, 5.62, 32.64], [-7.78, 3.38, 32.62], [-5.92, 2.79, 32.6], [-1.18, 0.44, 32.41], [-0.88, 5.99, 32.35], [-9.61, 7.28, 32.42], [-10.86, 0.09, 32.28], [-2.61, 1.76, 32.18], [-11.2, 2.69, 31.99], [-6.21, 6.2, 32.05], [-1.62, 3.44, 32.05], [-4.31, 5.97, 31.76], [-13.07, 2.34, 31.67], [-1.65, 7.5, 31.35], [-10.24, 4.27, 31.24], [-13.02, 6.41, 31.0], [-8.32, 4.15, 30.9], [-3.58, 7.58, 30.91], [-12.27, 8.19, 31.04], [-3.95, 1.46, 30.83], [-5.09, 3.01, 30.83], [-13.61, 3.85, 30.6], [-13.78, 0.73, 30.76], [-8.97, 7.44, 30.58], [-7.04, 7.12, 30.55], [-3.86, 4.5, 30.56], [-0.49, 3.45, 30.52], [-4.3, 0.1, 30.02], [-12.8, 5.14, 29.98], [-0.71, 7.77, 29.63], [-11.21, 4.88, 29.66], [-5.94, 8.57, 29.83], [-6.44, 2.99, 29.37], [-7.52, 4.23, 29.46], [-14.82, 0.45, 29.52], [-0.73, 1.8, 29.34], [-1.3, 4.85, 29.42], [-11.29, 8.67, 29.42], [-6.65, 5.63, 29.25], [-9.65, 8.32, 29.37], [-2.93, 4.67, 29.23], [-7.08, 1.15, 28.63], [-3.74, 0.32, 28.51], [-0.19, 6.18, 28.38], [-13.45, 5.4, 28.52], [-8.57, 4.2, 28.24], [-8.89, 1.04, 29.22], [-2.36, 1.67, 28.02], [-3.17, 3.39, 28.29], [-10.05, 5.44, 27.95], [-3.45, 5.97, 28.43], [-13.94, 0.16, 28.2], [-9.57, 7.36, 28.07], [-12.23, 1.06, 28.04], [-5.23, 5.72, 27.88]], "relaxed_positions_A": [[-10.02, 2.89, 6.57], [-10.02, 8.68, 8.08], [-7.52, 1.44, 8.0], [-10.03, 2.89, 9.57], [-7.53, 1.44, 10.98], [-10.02, 0.0, 12.5], [-10.02, 2.89, 12.5], [-7.52, 1.45, 14.01], [-10.02, 2.89, 15.46], [-10.02, 0.0, 16.97], [-7.52, 1.45, 16.97], [-10.02, 2.89, 18.48], [-7.52, 1.45, 19.92], [-10.02, 0.0, 21.43], [-10.02, 2.89, 21.43], [-7.49, 1.42, 23.04], [-10.16, 3.0, 24.36], [-9.86, 8.46, 26.08], [-7.23, 1.17, 26.08], [-9.69, 2.42, 27.68], [-12.52, 7.23, 6.57], [-12.53, 4.34, 8.08], [-10.02, 5.78, 8.0], [-12.53, 7.23, 9.57], [-10.03, 5.78, 10.98], [-12.53, 4.34, 12.5], [-12.53, 7.23, 12.5], [-10.02, 5.79, 14.01], [-12.53, 7.23, 15.46], [-12.53, 4.34, 16.97], [-10.02, 5.79, 16.97], [-12.53, 7.23, 18.48], [-10.02, 5.79, 19.92], [-12.53, 4.34, 21.43], [-12.53, 7.23, 21.43], [-10.04, 5.8, 22.8], [-12.55, 7.08, 24.42], [-12.66, 4.43, 26.46], [-10.26, 5.62, 25.54], [-12.37, 7.15, 27.65], [-5.01, 2.89, 6.57], [-5.01, 8.68, 8.08], [-2.5, 1.44, 8.0], [-5.02, 2.89, 9.57], [-2.52, 1.44, 10.98], [-5.01, 0.0, 12.5], [-5.01, 2.89, 12.5], [-2.51, 1.45, 14.01], [-5.01, 2.89, 15.46], [-5.01, 0.0, 16.97], [-2.51, 1.45, 16.97], [-5.01, 2.89, 18.48], [-2.51, 1.45, 19.92], [-5.01, 0.0, 21.43], [-5.01, 2.89, 21.43], [-2.43, 1.45, 22.85], [-4.92, 2.74, 24.45], [-4.74, 8.52, 26.43], [-2.27, 1.44, 25.64], [-5.05, 2.69, 27.49], [-7.51, 7.23, 6.57], [-7.51, 4.34, 8.08], [-5.01, 5.78, 8.0], [-7.52, 7.23, 9.57], [-5.02, 5.78, 10.98], [-7.52, 4.34, 12.5], [-7.52, 7.23, 12.5], [-5.01, 5.79, 14.01], [-7.52, 7.23, 15.46], [-7.52, 4.34, 16.97], [-5.01, 5.79, 16.97], [-7.52, 7.23, 18.48], [-5.01, 5.79, 19.92], [-7.52, 4.34, 21.43], [-7.52, 7.23, 21.43], [-4.98, 5.74, 22.84], [-7.49, 7.13, 24.36], [-7.74, 4.09, 26.11], [-5.35, 5.61, 25.6], [-7.57, 6.96, 27.32], [-15.03, 2.89, 6.57], [-15.03, 8.68, 8.08], [-12.53, 1.44, 8.0], [-0.01, 2.89, 9.57], [-12.54, 1.44, 10.98], [0.0, 0.0, 12.5], [0.0, 2.89, 12.5], [-12.53, 1.45, 14.01], [0.0, 2.89, 15.46], [0.0, 0.0, 16.97], [-12.53, 1.45, 16.97], [0.0, 2.89, 18.48], [-12.53, 1.45, 19.92], [0.0, 0.0, 21.43], [0.0, 2.89, 21.43], [-12.56, 1.42, 22.92], [-0.09, 3.05, 24.48], [-14.76, 0.15, 26.13], [-12.17, 1.61, 25.82], [-0.01, 3.33, 27.74], [-2.5, 7.23, 6.57], [-2.5, 4.34, 8.08], [-15.03, 5.78, 8.0], [-2.51, 7.23, 9.57], [-0.01, 5.78, 10.98], [-2.51, 4.34, 12.5], [-2.51, 7.23, 12.5], [0.0, 5.79, 14.01], [-2.51, 7.23, 15.46], [-2.51, 4.34, 16.97], [0.0, 5.79, 16.97], [-2.51, 7.23, 18.48], [0.0, 5.79, 19.92], [-2.51, 4.34, 21.43], [-2.51, 7.23, 21.43], [-0.07, 5.84, 22.94], [-2.46, 7.3, 24.44], [-2.72, 4.45, 26.28], [-0.22, 5.91, 25.88], [-2.3, 7.6, 27.65], [-0.99, 4.11, 46.67], [-9.07, 2.08, 46.9], [-10.98, 2.92, 47.16], [-7.5, 1.04, 46.98], [-2.67, 4.07, 47.23], [-11.27, 4.71, 46.76], [-3.26, 6.64, 46.9], [-3.95, 8.3, 46.51], [-12.9, 1.04, 46.75], [-12.54, 6.03, 46.78], [-7.96, 3.84, 46.47], [-6.11, 3.39, 46.22], [-2.89, 1.13, 46.45], [-14.32, 0.17, 46.02], [-3.32, 5.2, 46.26], [-11.71, 1.86, 46.08], [-14.43, 4.4, 45.9], [-10.35, 1.06, 45.68], [-4.85, 4.77, 45.84], [-5.73, 7.95, 45.79], [-6.75, 0.56, 45.64], [-13.64, 5.85, 45.65], [-14.77, 7.05, 45.61], [-0.54, 1.47, 45.2], [-10.0, 5.04, 45.31], [-5.79, 1.84, 45.21], [-8.52, 4.44, 45.05], [-2.17, 1.19, 45.03], [-5.74, 6.23, 44.85], [-2.28, 5.23, 44.9], [-14.28, 2.88, 44.62], [-12.37, 2.62, 44.74], [-7.8, 0.19, 44.43], [-7.57, 5.63, 44.46], [-1.3, 6.85, 44.39], [-2.44, 8.41, 44.28], [-9.28, 1.39, 44.1], [-2.83, 2.31, 44.02], [-12.96, 5.77, 44.16], [-8.51, 3.2, 43.98], [-11.08, 5.52, 43.77], [-4.73, 2.22, 43.63], [-8.24, 7.21, 43.52], [-2.06, 3.97, 43.4], [-4.71, 6.25, 43.16], [-0.15, 3.63, 43.07], [-10.13, 7.06, 43.07], [-3.78, 7.95, 42.95], [-10.66, 0.99, 42.8], [-11.86, 2.49, 42.83], [-5.53, 3.76, 42.72], [-5.18, 0.59, 42.65], [-0.51, 6.96, 42.53], [-13.67, 6.38, 42.47], [-10.9, 4.13, 42.44], [-7.4, 3.33, 42.37], [-10.82, 8.19, 42.13], [-4.67, 5.02, 42.09], [-7.19, 7.59, 41.92], [-3.14, 4.53, 41.86], [-12.41, 7.83, 41.87], [-13.42, 2.21, 41.64], [-14.5, 3.46, 41.59], [-6.39, 0.3, 41.6], [-7.46, 1.54, 41.54], [-8.47, 4.6, 41.31], [-2.71, 7.91, 41.32], [-13.69, 4.84, 41.27], [-1.18, 7.41, 41.1], [-10.06, 4.24, 41.05], [-13.46, 0.42, 40.8], [-10.0, 8.35, 40.73], [-7.23, 6.05, 40.72], [-5.37, 5.45, 40.67], [-0.65, 3.15, 40.51], [-0.3, 8.64, 40.44], [-8.99, 1.3, 40.34], [-10.24, 2.8, 40.29], [-2.07, 4.45, 40.22], [-10.74, 5.4, 40.12], [-5.67, 0.12, 40.13], [-1.15, 6.16, 40.05], [-3.78, 8.46, 39.8], [-12.63, 5.24, 39.67], [-1.0, 1.51, 39.49], [-9.85, 6.97, 39.37], [-12.48, 0.59, 39.12], [-7.97, 6.63, 39.03], [-2.89, 1.36, 39.04], [-11.56, 2.3, 38.95], [-3.4, 3.95, 38.87], [-4.65, 5.45, 38.83], [-13.34, 6.79, 38.73], [-12.99, 3.6, 38.65], [-8.27, 1.31, 38.5], [-6.41, 0.7, 38.44], [-3.64, 7.08, 38.44], [-0.17, 6.33, 38.37], [-3.58, 2.51, 38.11], [-12.46, 8.01, 38.07], [-14.98, 1.91, 37.9], [-10.92, 7.52, 37.84], [-5.16, 2.15, 37.85], [-6.18, 5.21, 37.62], [-7.25, 6.45, 37.57], [-14.17, 3.3, 37.58], [-0.21, 4.54, 37.52], [-1.23, 7.59, 37.29], [-10.5, 2.22, 37.3], [-6.44, 7.84, 37.25], [-8.96, 1.73, 37.08], [-2.81, 7.24, 37.03], [-6.22, 3.42, 36.78], [-2.76, 2.67, 36.71], [-15.02, 0.37, 36.7], [-13.16, 8.44, 36.65], [-8.44, 6.14, 36.49], [-8.08, 2.96, 36.42], [-1.75, 4.3, 36.32], [-2.99, 5.8, 36.27], [-9.86, 7.45, 36.2], [-3.5, 8.39, 36.1], [-13.45, 3.12, 36.11], [-8.94, 0.48, 36.03], [-11.57, 2.78, 35.78], [-5.39, 8.23, 35.65], [-8.79, 4.51, 35.47], [-2.61, 1.29, 35.35], [-5.24, 3.58, 35.1], [-0.72, 0.95, 35.01], [-10.68, 4.35, 35.02], [-4.32, 5.29, 34.93], [-11.19, 6.95, 34.85], [-12.43, 8.45, 34.81], [-6.1, 1.11, 34.71], [-5.74, 6.6, 34.63], [-1.02, 4.3, 34.48], [-14.19, 3.7, 34.43], [-11.42, 1.4, 34.42], [-7.96, 0.64, 34.35], [-11.36, 5.51, 34.09], [-5.22, 2.33, 34.05], [-7.74, 4.91, 33.88], [-3.68, 1.84, 33.82], [-12.95, 5.15, 33.83], [-13.97, 8.21, 33.6], [-0.01, 0.77, 33.55], [-6.93, 6.29, 33.56], [-8.0, 7.54, 33.5], [-9.02, 1.91, 33.27], [-3.26, 5.22, 33.29], [-14.23, 2.16, 33.23], [-1.72, 4.74, 33.07], [-10.59, 1.54, 33.02], [-14.04, 6.39, 32.75], [-10.56, 5.62, 32.68], [-7.77, 3.38, 32.64], [-5.92, 2.78, 32.63], [-1.19, 0.43, 32.46], [-0.88, 5.99, 32.39], [-9.61, 7.28, 32.44], [-10.87, 0.08, 32.33], [-2.6, 1.76, 32.2], [-11.2, 2.7, 32.03], [-6.22, 6.2, 32.09], [-1.62, 3.44, 32.09], [-4.32, 5.96, 31.78], [-13.07, 2.34, 31.69], [-1.65, 7.5, 31.37], [-10.25, 4.28, 31.26], [-13.02, 6.41, 31.05], [-8.32, 4.16, 30.94], [-3.59, 7.59, 30.96], [-12.26, 8.19, 31.06], [-3.94, 1.47, 30.86], [-5.1, 3.0, 30.85], [-13.62, 3.86, 30.64], [-13.78, 0.73, 30.79], [-8.97, 7.45, 30.62], [-7.03, 7.13, 30.58], [-3.86, 4.49, 30.6], [-0.5, 3.45, 30.55], [-4.3, 0.1, 30.05], [-12.81, 5.15, 30.01], [-0.71, 7.77, 29.66], [-11.22, 4.87, 29.69], [-5.94, 8.58, 29.87], [-6.44, 2.99, 29.4], [-7.52, 4.24, 29.5], [-14.82, 0.45, 29.56], [-0.73, 1.8, 29.39], [-1.31, 4.85, 29.46], [-11.27, 8.68, 29.45], [-6.65, 5.64, 29.3], [-9.64, 8.33, 29.4], [-2.93, 4.67, 29.27], [-7.07, 1.15, 28.6], [-3.73, 0.31, 28.55], [-0.2, 6.18, 28.37], [-13.45, 5.42, 28.55], [-8.57, 4.21, 28.28], [-8.87, 1.05, 29.25], [-2.36, 1.66, 28.06], [-3.17, 3.38, 28.33], [-10.06, 5.45, 27.97], [-3.45, 5.98, 28.48], [-13.94, 0.17, 28.23], [-9.55, 7.37, 28.1], [-12.23, 1.05, 28.07], [-5.23, 5.71, 27.92]], "largest_force_eV_per_A": 0.064}, "notes_on_the_results": {"warnings": ["Zn₂SiO₄'s bare levels, and so the dipole, are those of its partly filled plane, and may be far from a real surface's. So may the line-up, where the crystals hardly bond.", "Alone, the slab of Zn₂SiO₄ has rearranged, moving an atom of Zn by 1.3 Å. Its bare levels are that slab's, and the work is measured against it."]}, "run_times": ["structure search with the learned potential PET-MAD and D3 (330 atoms): 1,720 s on 16 vCPUs (AMD EPYC).", "r²SCAN+rVV10 potentials and edges of a bulk crystal in our DFT code, 2 runs (8 to 42 atoms): 5 to 16 s each on 16 vCPUs (AMD EPYC, Intel Xeon).", "HSE06 band edges of a bulk crystal in our DFT code (8 atoms): 8 s on 16 vCPUs (Intel Xeon).", "HSE06 band edges of a bulk crystal in our DFT code (42 atoms): 19 s on 60 vCPUs (AMD EPYC).", "r²SCAN+rVV10 relaxation of a slab in our DFT code, 3 runs (120 to 330 atoms): 132 to 1,874 s each on 16 vCPUs (Intel Xeon).", "r²SCAN+rVV10 single point of a slab in our DFT code (330 atoms): 567 s on 60 vCPUs (Intel Xeon).", "r²SCAN+rVV10 single point of a slab in our DFT code, 2 runs (120 to 210 atoms): 163 to 434 s each on 16 vCPUs (Intel Xeon)."]}